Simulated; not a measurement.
{"series": "Adsorption of the chlorosilanes on bare GaN(10-10)", "what_changes": "the number of Cl", "about": "These values are gathered from the members' own records, and the series may have further members that aren't given here. A pair of members is compared in the methods that have both. The methods disagree on it if two put it in opposite orders, each by more than any stated margin, and it's otherwise too close to tell if one is within that margin. Signs are counted likewise. A percentage is null where the mean size is within the margin. Agreement between methods doesn't show that they're right.", "quantities": [{"quantity": "adsorption energy, in eV", "methods_and_checks": ["Plane-wave PAW DFT, with one adsorbate in a periodic slab's cell. A learned potential proposed the poses, r²SCAN+rVV10 relaxed the best, and the other functionals took its lowest structure, which they relaxed again on metals and left as it was elsewhere, so another form may be lower in them. Each value is for the lowest structure found in which the adsorbate stays whole, counted from the clean slab and the free adsorbate, and is negative for binding. A member that reacted in every start, or in effect in its lowest structure, is missing. Reactions weren't searched for and no barrier was calculated, so a member with no remark on a lower product may be only metastable too. Members can also differ in their cell, as each one's coverage shows, and unlike surfaces in their slab's thickness and in how fully they're ended."], "members": [{"member": "SiH4", "note": "1.0 per nm²; H partly bonded to the surface's Ga at 1.94 Å; the search also met a lower product of a reaction, at -2.53 eV in r²SCAN+rVV10; its class is unchecked against measurements", "r²SCAN+rVV10": -0.5, "rev-vdW-DF2": -0.43, "RPBE-D3": -0.42, "HSE06-D3": -0.58, "ωB97M-V": -0.49}, {"member": "SiH2Cl2", "note": "1.0 per nm²; Cl partly bonded to the surface's Ga at 2.75 Å; the search also met a lower product of a reaction, at -3.29 eV in r²SCAN+rVV10; its class is unchecked against measurements", "r²SCAN+rVV10": -0.75, "rev-vdW-DF2": -0.61, "RPBE-D3": -0.56, "HSE06-D3": -0.86, "ωB97M-V": -0.8}, {"member": "SiHCl3", "note": "1.0 per nm²; Cl partly bonded to the surface's Ga at 2.77 Å; the search also met a lower product of a reaction, at -3.16 eV in r²SCAN+rVV10; its class is unchecked against measurements", "r²SCAN+rVV10": -0.74, "rev-vdW-DF2": -0.6, "RPBE-D3": -0.58, "HSE06-D3": -0.88, "ωB97M-V": -0.79}, {"member": "SiCl4", "note": "1.0 per nm²; Cl partly bonded to the surface's Ga at 2.67 Å; the search also met a lower product of a reaction, at -3.01 eV in r²SCAN+rVV10; its class is unchecked against measurements", "r²SCAN+rVV10": -0.65, "rev-vdW-DF2": -0.53, "RPBE-D3": -0.57, "HSE06-D3": -0.81, "ωB97M-V": -0.71}], "agreement": {"margin": 0.05, "all methods": {"on_each_member's_sign": {"agree": 4, "disagree": 0}, "on_each_pair's_order": {"agree": 3, "disagree": 0, "too_close_to_tell": 3}}, "rev-vdW-DF2 against r²SCAN+rVV10": {"on_each_member's_sign": {"agree": 4, "disagree": 0}, "on_each_pair's_order": {"agree": 5, "disagree": 0, "too_close_to_tell": 1}, "mean_difference": 0.118, "mean_absolute_difference_as_percent_of_the_mean_size": 17.8, "mean_absolute_difference_in_changes_between_members_as_percent_of_their_mean_size": 27.4}, "RPBE-D3 against r²SCAN+rVV10": {"on_each_member's_sign": {"agree": 4, "disagree": 0}, "on_each_pair's_order": {"agree": 3, "disagree": 0, "too_close_to_tell": 3}, "mean_difference": 0.128, "mean_absolute_difference_as_percent_of_the_mean_size": 19.3, "mean_absolute_difference_in_changes_between_members_as_percent_of_their_mean_size": 48.8}, "HSE06-D3 against r²SCAN+rVV10": {"on_each_member's_sign": {"agree": 4, "disagree": 0}, "on_each_pair's_order": {"agree": 4, "disagree": 0, "too_close_to_tell": 2}, "mean_difference": -0.122, "mean_absolute_difference_as_percent_of_the_mean_size": 18.6, "mean_absolute_difference_in_changes_between_members_as_percent_of_their_mean_size": 32.1}, "ωB97M-V against r²SCAN+rVV10": {"on_each_member's_sign": {"agree": 4, "disagree": 0}, "on_each_pair's_order": {"agree": 5, "disagree": 0, "too_close_to_tell": 1}, "mean_difference": -0.0375, "mean_absolute_difference_as_percent_of_the_mean_size": 6.4, "mean_absolute_difference_in_changes_between_members_as_percent_of_their_mean_size": 25.0}}}]}